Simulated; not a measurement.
{"formula": "Y3Ir2Sn3", "space_group": "Cmcm", "property": "orbital make-up of the electronic states", "method": {"name": "r²SCAN, with Löwdin's projections of the states", "program": "our DFT code", "known_error": "In our tests on 61 crystals, our DFT code and VASP agreed within 0.05 eV on a centre and 1 point on a share nine times in ten, but another choice of orbitals often changes a share by 10 to 60% of itself, and typically moves a centre by 0.1 eV, or by 0.3 for an early metal's d and 0.7 for a metal's p."}, "notes": ["Our DFT code projects the states on free atoms' orbitals, made orthogonal by Löwdin's method, and our own script averages over energy, so counts and shares are approximate.", "A shell's centre is the mean energy of the middle 80% of its filled states, over all its element's atoms, and its marks are the means around their 10% and 90% points. Its count includes its share of the bonds, so a formally empty shell has one too.", "Energies are from the Fermi level, and states are counted down to −12 eV, or −17 for Y 4d, Sn 5s and Sn 5p. A shell may have gaps between its marks, so its centre is a mean and needn't be a level. Weight in a distant band can pull a mark far out, and the centre too.", "Densities of states are of both spins, and are converged to about 5%, except beside narrow peaks and in dips. Those at the Fermi level are averaged over about 0.1 eV, so beside a steep edge they take in its tail.", "The rest of the states lies in shells that aren't named, such as most elements' outer s, or in no orbital, as between the atoms. Most metals' empty p shells aren't projected on, so their neighbours' counts and shares take in part of that weight.", "The d shell of Y is wide enough to take in part of the neighbours' states, so its weight in the filled states and at the Fermi level can be too high.", "These states are calculated without spin–orbit coupling, which would split Ir 5d and Sn 5p."], "values": {"filled_shells": {"Y 4d": {"electrons_per_atom": 2.0, "centre_eV": -2.26, "lower_mark_eV": -6.5, "upper_mark_eV": -0.4}, "Ir 5d": {"electrons_per_atom": 8.2, "centre_eV": -2.5, "lower_mark_eV": -4.0, "upper_mark_eV": -1.1}, "Sn 5s": {"electrons_per_atom": 1.3, "centre_eV": -7.9, "lower_mark_eV": -9.5, "upper_mark_eV": -3.8}, "Sn 5p": {"electrons_per_atom": 2.9, "centre_eV": -2.91, "lower_mark_eV": -5.4, "upper_mark_eV": -0.7}}, "states_at_the_fermi_level_per_eV_per_atom": 0.48, "mean_states_per_eV_per_atom_in_ranges_from_the_fermi_level": {"−1.5 to 0 eV": 0.68, "−0.3 to 0 eV": 0.53, "0 to 0.3 eV": 0.48, "0 to 1.5 eV": 0.5}, "shares_at_the_fermi_level_percent": {"Y 4d": 41, "Sn 5p": 25, "Ir 5d": 23, "Sn 5s": 2, "the rest": 9}, "states_at_the_fermi_level_per_eV_per_atom_of_its_element": {"Y 4d": 0.53, "Ir 5d": 0.45, "Sn 5s": 0.023, "Sn 5p": 0.31}}, "structure": {"cell": {"a": 4.539, "b": 10.795, "c": 15.069}, "sites": [["Y", "4c", 0, 0.1528, 0.25], ["Y", "8f", 0, 0.4256, 0.1109], ["Ir", "8f", 0, 0.2978, 0.6091], ["Sn", "4c", 0, 0.8566, 0.25], ["Sn", "8f", 0, 0.1348, 0.0339]], "relaxed_in": "r²SCAN", "starting_structure": "a guess, made by putting other elements into a known structure and scaling its cell"}, "ground_state": {"method": "r²SCAN", "program": "our DFT code", "energy_above_hull_meV_per_atom": 12, "magnetic_order": "none"}, "notes_on_the_results": {"notes": ["Within 1.5 eV of the Fermi level the density of states, per eV and atom and averaged over about 0.1 eV, is highest (0.85) at −1.40 eV. Within 1.5 eV of the Fermi level it is lowest (0.33) at +0.60 eV."]}, "run_times": {"this_property": ["Our DFT code, r²SCAN single point with density of states (16 atoms, 243 k-points, 1,280-point k-mesh for the density of states): 2.1 min on 16 vCPUs (Intel Xeon)."]}}